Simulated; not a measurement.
{"material": "P-4m2 InGaP₂(001) [zincblende (100)] on Fm-3m SrO(100)", "family": "junctions of semiconductors and insulators", "design": {"substrate": "SrO", "film": "InGaP2", "fit": 1}, "method": "One abrupt interface between two stoichiometric slabs in vacuum, at 0 K, with the film strained to the substrate. Indices are on the axes of each space group's standard setting. Each crystal was relaxed beforehand in r²SCAN+rVV10 in VASP. The learned potential PET-MAD ranked its faces and endings, and with D3 chose the arrangement, and but for magnetic metals and some other magnets set the film's thinning and inner displacements and each slab's far face, which DFT holds as they are. r²SCAN+rVV10 in our DFT code (PAW, 480 eV, dipole correction) relaxed up to 6 Å on each side of the interface, and the same atoms of each slab alone, for up to three pairs of endings. The values are those of the pair with the highest work of separation less the cost of its two cuts, which is the potential's less what the bare slabs gain in DFT. Band edges are those of the unstrained bulk crystals in HSE06, plus any spin–orbit shift from r²SCAN in VASP, lined up by the atoms' potentials in each slab's middle, and followed to the interface along any field there.", "check_against_measurements": {"summary": "The valence offsets were compared with published measurements on 103 pairs, whatever face was measured, and the conduction offsets on 40, many of them derived from measured gaps. They were 0.91 and 0.93 eV off (root mean square). Half of the valence offsets were within 0.38 eV, but 19 missed by over 1 eV, and the worst by 3.9 eV. Sorted afterwards, those with a face that is said to be made neutral by a partly filled plane, or with a warning of a field, did no better than predicting no change, and those with a gap of over 6 eV were about 1.2 eV off. The work and the dipole are unchecked. About a fifth of the library was added after this comparison: most of its magnets, ordered alloys and semimetals, every crystal of over 24 atoms, and those with Pr, Nd or a noble gas.", "properties": {"valence offset": {"bar": "missed, with a mean error in a change of 0.92 eV, against a bar of 0.35 and 1.76 for predicting no change", "least_change_taken_as_resolved": "0.95 eV"}, "conduction offset": {"bar": "missed, with a mean error in a change of 0.70 eV, against a bar of 0.35 and 1.42 for predicting no change", "least_change_taken_as_resolved": "0.95 eV"}}}, "warnings": ["Under this face, InGaP₂'s ordered cell has planes with unlike shares of In and Ga, where a random alloy's are alike. So its bare levels and the values belong to this ordering and ending, and needn't be the alloy's.", "InGaP₂ is a small ordered cell, which stands for a crystal whose mixed atoms are usually disordered. Its gap and band edges may differ from a random one's by a few tenths of an eV.", "Nothing tests how far the two crystals would react in time, or whether this interface could be grown. Other faces, endings or oxygen contents can give very different values."], "caution": "Some of these results are doubtful; see the notes after them.", "substrate": {"formula": "SrO", "space_group": "Fm-3m", "lattice_lengths_A": [5.149, 5.149, 5.149], "face": "(100)", "cells_in_the_ending": 1, "outer_planes_before_relaxing": "SrO, SrO at 2.6 Å", "on_the_relaxed_bare_face": "each element's outermost atom lies at a depth of 0.0 Å for Sr and 0.1 Å for O", "hse06_gap_eV": 4.77, "r2scan_rvv10_gap_without_spin_orbit_coupling_eV": 3.75, "spin_orbit_coupling_included": true, "bare_ionisation_energy_eV": 4.81, "bare_electron_affinity_eV": 0.04}, "film": {"formula": "InGaP2", "space_group": "P-4m2", "lattice_lengths_A": [3.985, 3.985, 5.709], "face": "(001)", "cells_in_the_ending": 2, "outer_planes_before_relaxing": "Ga, P₂ at 1.3 Å, In₂ at 2.9 Å", "on_the_relaxed_bare_face": "each element's outermost atom lies at a depth of 0.0 Å for Ga, 0.1 Å for P and 1.7 Å for In", "note": "The lattice lengths are the unstrained crystal's, and the bare levels the strained film's.", "hse06_gap_eV": 1.78, "r2scan_rvv10_gap_without_spin_orbit_coupling_eV": 1.39, "spin_orbit_coupling_included": true, "bare_ionisation_energy_eV": 5.43, "bare_electron_affinity_eV": 3.65}, "fit": "4 cells of InGaP₂(001) on 5 of SrO(100), with [010] along [01-3], in 66.3 Å² and 134 atoms; the film is strained by +2.1% and +2.1% in the plane and −2.2% along its normal", "values": {"valence_offset_eV": 2.07, "conduction_offset_eV": -0.92, "work_of_separation_J_per_m2": 0.88, "shortest_distance_across_A": 1.91, "interface_dipole_eV": 2.7, "alignment": "straddling (type I), with the lower conduction edge in InGaP₂ and the higher valence edge in InGaP₂"}, "standard_errors": {}, "definitions": {"valence_offset_eV": "The film's valence edge less the substrate's.", "conduction_offset_eV": "The film's conduction edge less the substrate's.", "work_of_separation_J_per_m2": "The energy to part the interface into two relaxed slabs, with the film still strained.", "shortest_distance_across_A": "The shortest distance between an atom of the substrate and one of the film.", "interface_dipole_eV": "How far joining raises the film's levels against the substrate's, from where a common vacuum level puts them."}, "search": ["the learned potential PET-MAD, with D3's dispersion, relaxed 32 placings of 2 pairs of endings, and has a work of separation of 0.94 J/m² for this one", "SrO ends, before relaxing and in one cell of its face, in SrO, SrO at 2.6 Å", "InGaP₂(001) is made neutral by a partly filled outer plane, and ends, before relaxing and in 2 cells of its face, in Ga, P₂ at 1.3 Å, In₂ at 2.9 Å", "InGaP₂'s indices are on its ordered cell's axes, and its (001) is the (100) face of its parent zincblende"], "other_endings": ["in the same DFT with InGaP₂ ending in In, P₂ at 1.5 Å, Ga₂ at 2.9 Å, which ranks 0.15 J/m² behind: valence offset +2.16 eV, conduction offset −0.84 eV, dipole +2.36 eV and work of separation 0.82 J/m², with a bare ionisation energy of 5.02 eV for InGaP₂ and In–O nearest across (its joined cell's furthest atom, of In, moved 1.00 Å)"], "bonding": "shortest distance across 1.91 Å (Ga–O, the film's atom first); contacts within 1.17 times their covalent radii and 0.7 Å of both atoms' shortest: Ga–O 3.0 per nm² at 1.91 Å, P–Sr 6.0 per nm² at 3.03–3.32 Å", "structure": {"cell_A": [[3.641, 7.282, 0.0], [-7.282, 3.641, 0.0], [0.0, 0.0, 51.84]], "symbols": "Sr O Sr O Sr O Sr O Sr O Sr O Sr O Sr O Sr O Sr O Sr O Sr O Sr O Sr O Sr O Sr O Sr O Sr O Sr O Sr O Sr O Sr O Sr O Sr O Sr O Sr O Sr O Sr O Sr O Sr O Sr O Sr O Sr O Sr O Sr O Ga P P In In P P Ga Ga P P In In P P Ga Ga P P In In P P Ga Ga P P In In P P Ga Ga P P In In P P Ga Ga P P In In P P Ga Ga P P In In P P Ga Ga P P In In P P Ga", "substrate_atoms": 70, "positions_from_the_learned_potential_A": [[-3.64, 3.64, 6.74], [-1.82, 5.46, 6.82], [-1.82, 5.46, 9.29], [-3.64, 3.64, 9.3], [-3.64, 3.64, 11.88], [-1.82, 5.46, 11.88], [-1.82, 5.46, 14.45], [-3.64, 3.64, 14.45], [-3.64, 3.64, 17.03], [-1.82, 5.46, 17.03], [-1.81, 5.53, 19.55], [-3.65, 3.62, 19.55], [-3.49, 3.74, 22.02], [-1.75, 5.53, 21.96], [-3.64, 7.28, 6.74], [-1.82, 9.1, 6.82], [-1.82, 9.1, 9.29], [-3.64, 7.28, 9.3], [-3.64, 7.28, 11.88], [-1.82, 9.1, 11.88], [-1.82, 9.1, 14.45], [-3.64, 7.28, 14.45], [-3.64, 7.28, 17.03], [-1.82, 9.1, 17.03], [-1.84, 9.12, 19.66], [-3.63, 7.34, 19.66], [-3.67, 7.0, 22.5], [-1.68, 9.38, 22.55], [3.64, 7.28, 6.74], [-5.46, 5.46, 6.82], [-5.46, 5.46, 9.29], [-0.0, 0.0, 9.3], [0.0, 0.0, 11.88], [-5.46, 5.46, 11.88], [-5.46, 5.46, 14.45], [0.0, 0.0, 14.45], [0.0, 0.0, 17.03], [-5.46, 5.46, 17.03], [-5.46, 5.46, 19.57], [-3.65, 10.86, 19.68], [0.02, 0.26, 22.46], [-5.46, 5.46, 21.95], [-0.0, 3.64, 6.74], [1.82, 5.46, 6.82], [1.82, 5.46, 9.29], [-0.0, 3.64, 9.3], [-0.0, 3.64, 11.88], [1.82, 5.46, 11.88], [1.82, 5.46, 14.45], [-0.0, 3.64, 14.45], [-0.0, 3.64, 17.03], [1.82, 5.46, 17.03], [1.85, 5.44, 19.66], [0.01, 3.66, 19.55], [-0.14, 3.55, 22.03], [1.69, 5.18, 22.55], [-0.0, 7.28, 6.74], [-1.82, 1.82, 6.82], [-1.82, 1.82, 9.29], [-0.0, 7.28, 9.3], [-0.0, 7.28, 11.88], [-1.82, 1.82, 11.88], [-1.82, 1.82, 14.45], [-0.0, 7.28, 14.45], [-0.0, 7.28, 17.03], [-1.82, 1.82, 17.03], [-1.83, 1.76, 19.55], [0.0, 7.28, 19.67], [0.0, 7.29, 22.31], [-1.89, 1.76, 21.95], [-0.92, 0.92, 45.1], [-0.78, 5.41, 45.02], [-2.87, 1.91, 45.02], [-3.65, 9.12, 43.42], [-0.01, 7.3, 43.42], [1.81, 6.39, 41.89], [-1.83, 8.22, 41.9], [-0.92, 0.93, 40.63], [-4.56, 2.75, 40.63], [-0.92, 5.48, 39.35], [-2.74, 1.84, 39.35], [-3.65, 9.12, 37.84], [-0.01, 7.3, 37.84], [1.81, 6.39, 36.32], [-1.83, 8.21, 36.32], [-0.92, 0.93, 35.04], [-4.56, 2.75, 35.04], [-0.92, 5.48, 33.77], [-2.74, 1.84, 33.77], [-3.65, 9.12, 32.25], [-0.01, 7.3, 32.25], [1.81, 6.39, 30.74], [-1.83, 8.21, 30.74], [-0.92, 0.93, 29.46], [-4.56, 2.75, 29.46], [-0.95, 5.41, 28.18], [-2.71, 1.89, 28.18], [-3.65, 9.12, 26.79], [-0.01, 7.29, 26.8], [2.04, 6.9, 25.29], [-2.06, 7.7, 25.3], [-1.31, 9.61, 24.4], [-2.74, 6.39, 45.1], [-6.24, 3.59, 45.02], [-4.69, 7.37, 45.02], [-1.83, 3.66, 43.42], [-5.47, 5.48, 43.42], [-3.66, 4.56, 41.89], [-0.01, 2.75, 41.9], [-2.74, 6.39, 40.63], [0.9, 4.57, 40.63], [-6.38, 3.66, 39.35], [-4.56, 7.3, 39.35], [-1.83, 3.66, 37.84], [-5.47, 5.48, 37.84], [-3.65, 4.57, 36.32], [-0.01, 2.75, 36.32], [-2.74, 6.39, 35.04], [0.9, 4.57, 35.04], [-6.38, 3.66, 33.77], [-4.56, 7.3, 33.77], [-1.83, 3.66, 32.25], [-5.47, 5.48, 32.25], [-3.65, 4.57, 30.74], [-0.01, 2.75, 30.74], [-2.74, 6.39, 29.46], [0.9, 4.57, 29.46], [-6.36, 3.7, 28.2], [-4.58, 7.25, 28.2], [-1.83, 3.65, 26.51], [-5.47, 5.48, 26.58], [-3.83, 4.29, 24.98], [0.18, 3.01, 24.99], [1.31, 4.97, 24.4]], "relaxed_positions_A": [[-3.64, 3.64, 6.74], [-1.82, 5.46, 6.82], [-1.82, 5.46, 9.29], [-3.64, 3.64, 9.3], [-3.64, 3.64, 11.88], [-1.82, 5.46, 11.88], [-1.82, 5.46, 14.45], [-3.64, 3.64, 14.45], [-3.64, 3.64, 17.03], [-1.82, 5.46, 17.03], [-1.81, 5.52, 19.55], [-3.65, 3.63, 19.55], [-3.5, 3.74, 22.02], [-1.74, 5.53, 21.95], [-3.64, 7.28, 6.74], [-1.82, 9.1, 6.82], [-1.82, 9.1, 9.29], [-3.64, 7.28, 9.3], [-3.64, 7.28, 11.88], [-1.82, 9.1, 11.88], [-1.82, 9.1, 14.45], [-3.64, 7.28, 14.45], [-3.64, 7.28, 17.03], [-1.82, 9.1, 17.03], [-1.84, 9.12, 19.66], [-3.63, 7.34, 19.66], [-3.66, 7.01, 22.49], [-1.68, 9.38, 22.54], [3.64, 7.28, 6.74], [-5.46, 5.46, 6.82], [-5.46, 5.46, 9.29], [-0.0, 0.0, 9.3], [0.0, 0.0, 11.88], [-5.46, 5.46, 11.88], [-5.46, 5.46, 14.45], [0.0, 0.0, 14.45], [0.0, 0.0, 17.03], [-5.46, 5.46, 17.03], [-5.46, 5.46, 19.57], [-3.65, 10.86, 19.67], [0.02, 0.26, 22.46], [-5.46, 5.46, 21.94], [-0.0, 3.64, 6.74], [1.82, 5.46, 6.82], [1.82, 5.46, 9.29], [-0.0, 3.64, 9.3], [0.0, 3.64, 11.88], [1.82, 5.46, 11.88], [1.82, 5.46, 14.45], [0.0, 3.64, 14.45], [0.0, 3.64, 17.03], [1.82, 5.46, 17.03], [1.84, 5.44, 19.66], [0.01, 3.65, 19.55], [-0.14, 3.54, 22.02], [1.69, 5.19, 22.54], [-0.0, 7.28, 6.74], [-1.82, 1.82, 6.82], [-1.82, 1.82, 9.29], [-0.0, 7.28, 9.3], [0.0, 7.28, 11.88], [-1.82, 1.82, 11.88], [-1.82, 1.82, 14.45], [0.0, 7.28, 14.45], [0.0, 7.28, 17.03], [-1.82, 1.82, 17.03], [-1.83, 1.76, 19.54], [0.0, 7.28, 19.66], [-0.0, 7.29, 22.3], [-1.9, 1.76, 21.94], [-0.92, 0.92, 45.12], [-0.77, 5.41, 45.05], [-2.87, 1.9, 45.05], [-3.65, 9.12, 43.44], [-0.01, 7.3, 43.44], [1.81, 6.38, 41.92], [-1.83, 8.21, 41.92], [-0.92, 0.92, 40.65], [-4.56, 2.74, 40.65], [-0.92, 5.47, 39.37], [-2.74, 1.83, 39.37], [-3.65, 9.12, 37.86], [-0.01, 7.29, 37.86], [1.81, 6.38, 36.35], [-1.83, 8.21, 36.35], [-0.92, 0.92, 35.07], [-4.56, 2.74, 35.07], [-0.92, 5.47, 33.79], [-2.74, 1.83, 33.79], [-3.65, 9.12, 32.28], [-0.01, 7.29, 32.28], [1.81, 6.38, 30.76], [-1.83, 8.21, 30.76], [-0.92, 0.92, 29.49], [-4.56, 2.74, 29.49], [-0.94, 5.41, 28.2], [-2.71, 1.89, 28.2], [-3.65, 9.12, 26.79], [-0.01, 7.29, 26.81], [2.05, 6.89, 25.29], [-2.06, 7.7, 25.3], [-1.31, 9.61, 24.4], [-2.74, 6.38, 45.12], [-6.24, 3.59, 45.05], [-4.69, 7.37, 45.05], [-1.83, 3.66, 43.44], [-5.47, 5.48, 43.44], [-3.65, 4.56, 41.92], [-0.01, 2.75, 41.92], [-2.74, 6.38, 40.65], [0.9, 4.56, 40.65], [-6.38, 3.65, 39.37], [-4.56, 7.29, 39.37], [-1.83, 3.65, 37.86], [-5.47, 5.47, 37.86], [-3.65, 4.56, 36.35], [-0.01, 2.74, 36.35], [-2.74, 6.38, 35.07], [0.9, 4.56, 35.07], [-6.38, 3.65, 33.79], [-4.56, 7.29, 33.79], [-1.83, 3.65, 32.28], [-5.47, 5.47, 32.28], [-3.65, 4.56, 30.76], [-0.01, 2.74, 30.76], [-2.74, 6.38, 29.49], [0.9, 4.56, 29.49], [-6.36, 3.7, 28.21], [-4.58, 7.25, 28.21], [-1.83, 3.65, 26.52], [-5.47, 5.47, 26.59], [-3.82, 4.3, 24.98], [0.17, 3.0, 24.99], [1.3, 4.97, 24.4]], "largest_force_eV_per_A": 0.024}, "notes_on_the_results": {"known_limit": "Our DFT code often warns that a k-mesh, which is shifted off Γ, lacks the crystal's symmetry. For 107 bulk crystals with that warning, the HSE06 gaps were within 0.1 eV of VASP's. Its effect on the slabs is untested. ", "warnings": ["InGaP₂'s bare levels, and so the dipole, are those of its partly filled plane, and may be far from a real surface's. So may the line-up, where the crystals hardly bond."]}, "run_times": ["structure search with the learned potential PET-MAD and D3 (134 atoms): 258 s on 16 vCPUs (AMD EPYC).", "r²SCAN+rVV10 potentials and edges of a bulk crystal in our DFT code, 2 runs (2 to 4 atoms): 5 to 6 s each on 16 vCPUs (AMD EPYC, Intel Xeon).", "HSE06 band edges of a bulk crystal in our DFT code, 2 runs (2 to 4 atoms): 6 to 8 s each on 16 vCPUs (AMD EPYC, Intel Xeon).", "r²SCAN+rVV10 relaxation of a slab in our DFT code, 5 runs (64 to 134 atoms): 30 to 329 s each on 16 vCPUs (AMD EPYC, Intel Xeon).", "r²SCAN+rVV10 single point of a slab in our DFT code, 5 runs (64 to 134 atoms): 36 to 424 s each on 16 vCPUs (AMD EPYC)."]}